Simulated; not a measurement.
{"material": "Pa-3 PdSb₂(110) on Fm-3m CaF₂(110)", "family": "metals on semiconductors and insulators", "design": {"substrate": "CaF2", "film": "PdSb2", "fit": 1}, "method": "One abrupt interface between two stoichiometric slabs in vacuum, at 0 K, with the film strained to the substrate. Each crystal was relaxed beforehand in r²SCAN+rVV10 in VASP. The learned potential PET-MAD ranked its faces and endings, and with D3 chose the arrangement, and but for a ferromagnet set the film's thinning and inner displacements and each slab's far face, which DFT holds as they are. r²SCAN+rVV10 in our DFT code (PAW, 480 eV, dipole correction) relaxed up to 6 Å on each side of the interface, and the same atoms of each slab alone, for up to three pairs of endings. The values are those of the pair with the highest work of separation less what its two cuts cost in the potential. Band edges are those of the unstrained bulk crystals in HSE06, plus any spin–orbit shift from r²SCAN in VASP, lined up by the atoms' potentials in each slab's middle, and followed to the interface along any field there.", "check_against_measurements": {"summary": "The barriers were compared with published measurements on 249 pairs, whatever face was measured and with a pair's two barriers related by its measured gap, and were 0.45 eV off for electrons and 0.53 for holes (root mean square), with the largest misses on wide gaps. Their differences between two substrates under one metal beat predicting none, though for electrons only narrowly without the gaps of over 5 eV, but those between two metals on one substrate didn't: they were 0.44 eV off against 0.38, though 70% of those measured at 0.2 eV or more had the right sign. The works were compared with those of 62 pairs, mostly from liquid drops on ceramics or glass and then raised by 28% (the median by which the solid metals' calculated surface energies exceed their liquids' measured surface tensions), and were 0.76 J/m² too high on average, most of all on nitrides, SiC and diamond, and their differences were worse than predicting none (1.04 against 0.54 J/m²). The dipole is unchecked. Where two metals' barriers were calculated to differ by 0.65 eV or more, the measured difference was typically a third of that, so a ranking of metals is the calculation's, and may not hold in real contacts. The 25 electron barriers that were calculated at 0.6 eV or less, with 1.5 eV or more for holes, were 0.5 eV too low on average. About a fifth of the library was added after this comparison: most of its magnets, ordered alloys and semimetals, every crystal of over 24 atoms, and those with Pr, Nd or a noble gas. Eleven electron barriers with those metals, seven of them Cr's, were then 0.77 eV off, or 0.43 without Cr on BN, which was 2.2 eV too low. Three more were stopped unfinished.", "properties": {"electron barrier": {"bar": "missed, with an error in a change of substrate of 0.63 eV, against a bar of 0.40 and 1.31 for predicting no change", "least_change_taken_as_resolved": "0.65 eV"}, "hole barrier": {"bar": "missed, with an error in a change of substrate of 0.80 eV, against a bar of 0.40 and 1.71 for predicting no change", "least_change_taken_as_resolved": "0.8 eV"}}, "failed": {"a barrier's change between two metals on one substrate": "an error of 0.44 eV, against a bar of 0.40 and 0.38 for predicting no change", "work of separation": "an error in a change of 1.04 J/m², against a bar of 0.45 and 0.54 for predicting no change"}}, "known_limit": "Against measurements of liquid metals on crystals with a gap, this method's works of separation did worse than predicting no change. They are those of ideal, clean faces, and can be many times the measured ones, above all on diamond, SiC and nitrides. Where a line on other endings gives only their values, their warnings weren't printed. Such an ending may have a field, charge in its bands, next to no gap or rearranged atoms, as about half of those in a test of junctions did. Our DFT code often warns that a k-mesh, which is shifted off Γ, lacks the crystal's symmetry. For 107 bulk crystals with that warning, the HSE06 gaps were within 0.1 eV of VASP's. Its effect on the slabs is untested.", "warnings": ["Nothing tests whether the two crystals would react, or whether this interface could be grown. Other faces, endings or oxygen contents can give very different values."], "substrate": {"formula": "CaF2", "space_group": "Fm-3m", "lattice_lengths_A": [5.427, 5.427, 5.427], "face": "(110)", "cells_in_the_ending": 1, "outer_planes_before_relaxing": "CaF₂, CaF₂ at 1.9 Å", "hse06_gap_eV": 9.49, "spin_orbit_coupling_included": false, "bare_ionisation_energy_eV": 8.77, "bare_electron_affinity_eV": -0.72}, "film": {"formula": "PdSb2", "space_group": "Pa-3", "lattice_lengths_A": [6.495, 6.495, 6.495], "face": "(110)", "cells_in_the_ending": 1, "outer_planes_before_relaxing": "Pd₂Sb₂, Sb₂ at 1.1 Å, Pd₂Sb₂ at 2.3 Å", "bare_work_function_eV": 4.59}, "fit": "1 cell of PdSb₂(110) on 3 of CaF₂(110), with [001] along [1-1-2], in 62.5 Å² and 126 atoms; the film is strained by +2.3% and +2.3% in the plane and −2.4% along its normal", "values": {"electron_barrier_eV": 4.24, "hole_barrier_eV": 5.25, "work_of_separation_J_per_m2": 0.47, "shortest_distance_across_A": 2.48, "interface_dipole_eV": 1.07}, "standard_errors": {}, "definitions": {"electron_barrier_eV": "The substrate's conduction edge less the Fermi level.", "hole_barrier_eV": "The Fermi level less the substrate's valence edge.", "work_of_separation_J_per_m2": "The energy to part the interface into two relaxed slabs, with the film still strained.", "shortest_distance_across_A": "The shortest distance between an atom of the substrate and one of the film.", "interface_dipole_eV": "How far joining raises the film's levels against the substrate's, from where a common vacuum level puts them."}, "search": ["the learned potential PET-MAD, with D3's dispersion, relaxed 48 placings of 3 pairs of endings, and has a work of separation of 0.59 J/m² for this one", "CaF₂ ends, before relaxing and in one cell of its face, in CaF₂, CaF₂ at 1.9 Å", "PdSb₂ ends, before relaxing and in one cell of its face, in Pd₂Sb₂, Sb₂ at 1.1 Å, Pd₂Sb₂ at 2.3 Å"], "other_endings": ["in the same DFT with PdSb₂ ending in Sb, Pd₂Sb₂ at 1.2 Å, Sb₂ at 2.3 Å, which ranks 0.11 J/m² behind: electron barrier 4.19 eV, hole barrier 5.31 eV, dipole +1.08 eV and work of separation 0.33 J/m²", "in the same DFT with PdSb₂ ending in Sb₂, Pd₂Sb₂ at 1.2 Å, Sb₂ at 2.3 Å, which ranks 0.16 J/m² behind: electron barrier 4.16 eV, hole barrier 5.34 eV, dipole +1.24 eV and work of separation 0.30 J/m²"], "bonding": "shortest distance across 2.48 Å (Pd–F, the film's atom first); contacts within 1.17 times their covalent radii and 0.7 Å of both atoms' shortest: Pd–Ca 1.6 per nm² at 3.21 Å, Sb–Ca 3.2 per nm² at 3.40–3.48 Å", "structure": {"cell_A": [[3.837, 5.427, 0.0], [-7.675, 5.427, 0.0], [0.0, 0.0, 46.08]], "symbols": "Ca F F Ca F F Ca F F Ca F F Ca F F Ca F F Ca F F Ca F F Ca F F Ca F F Ca F F Ca F F Ca F F Ca F F Ca F F Ca F F Ca F F Ca F F Ca F F Ca F F Ca F F Ca F F Ca F F Ca F F Ca F F Ca F F Ca F F Ca F F Ca F F Ca F F Sb Sb Pd Pd Sb Sb Sb Sb Pd Pd Sb Sb Sb Sb Pd Pd Sb Sb Sb Sb Pd Pd Sb Sb Sb Sb Pd Pd Sb Sb Sb Sb Pd Pd Sb Sb", "substrate_atoms": 90, "positions_from_the_learned_potential_A": [[-1.92, 8.14, 7.25], [-3.83, 9.43, 7.07], [-3.83, 6.85, 7.07], [-3.84, 5.43, 8.93], [-1.92, 6.78, 9.03], [-5.75, 4.08, 9.03], [-1.92, 8.14, 10.95], [-3.84, 9.5, 10.91], [-3.84, 6.78, 10.91], [-3.84, 5.43, 12.84], [-1.92, 6.78, 12.84], [-5.76, 4.07, 12.84], [-1.92, 8.14, 14.76], [-3.84, 9.5, 14.76], [-3.84, 6.78, 14.76], [-3.84, 5.43, 16.68], [-1.92, 6.78, 16.68], [-5.76, 4.07, 16.68], [-1.92, 8.14, 18.6], [-3.84, 9.5, 18.6], [-3.84, 6.78, 18.6], [-3.84, 5.43, 20.48], [-1.92, 6.79, 20.55], [-5.74, 4.07, 20.54], [-1.92, 8.14, 22.49], [-3.78, 9.49, 22.44], [-3.79, 6.78, 22.48], [-3.85, 5.42, 24.28], [-1.92, 6.8, 24.59], [-1.93, 9.48, 24.55], [-5.75, 8.14, 7.25], [0.0, 4.0, 7.07], [0.0, 1.43, 7.07], [-7.67, 5.43, 8.93], [-5.75, 6.78, 9.03], [1.92, 4.08, 9.03], [-5.76, 8.14, 10.95], [0.0, 4.07, 10.91], [0.0, 1.35, 10.91], [0.0, 0.0, 12.84], [-5.76, 6.78, 12.84], [1.92, 4.07, 12.84], [-5.76, 8.14, 14.76], [0.0, 4.07, 14.76], [0.0, 1.36, 14.76], [-7.67, 5.43, 16.68], [-5.76, 6.78, 16.68], [1.92, 4.07, 16.68], [1.92, 2.71, 18.6], [0.0, 4.07, 18.6], [0.0, 1.36, 18.6], [-7.67, 5.43, 20.48], [-5.74, 6.78, 20.55], [1.93, 4.07, 20.55], [-5.75, 8.14, 22.47], [-0.02, 4.07, 22.43], [-0.0, 1.37, 22.41], [-0.01, 0.01, 24.21], [-5.76, 6.71, 24.34], [1.94, 4.15, 24.28], [-1.92, 2.71, 7.25], [-3.83, 4.0, 7.07], [0.0, 6.85, 7.07], [0.0, 5.43, 8.93], [1.92, 6.78, 9.03], [-1.92, 4.08, 9.03], [-1.92, 2.71, 10.95], [-3.84, 4.07, 10.91], [0.0, 6.78, 10.91], [0.0, 5.43, 12.84], [1.92, 6.78, 12.84], [-1.92, 4.07, 12.84], [-1.92, 2.71, 14.76], [-3.84, 4.07, 14.76], [0.0, 6.78, 14.76], [0.0, 5.43, 16.68], [1.92, 6.78, 16.68], [-1.92, 4.07, 16.68], [-1.92, 2.71, 18.6], [-3.84, 4.07, 18.6], [-0.0, 6.78, 18.6], [-0.0, 5.43, 20.48], [1.9, 6.79, 20.55], [-1.93, 4.08, 20.54], [-1.93, 2.73, 22.46], [-3.87, 4.07, 22.47], [-0.04, 6.79, 22.46], [0.0, 5.43, 24.23], [1.92, 6.78, 24.33], [-1.92, 4.16, 24.39], [1.92, 3.83, 39.01], [-0.86, 2.58, 38.81], [-2.46, 4.23, 37.57], [-6.45, 7.0, 37.61], [-0.16, 5.59, 37.74], [-1.03, 8.59, 37.76], [-4.02, 6.27, 36.76], [-4.0, 10.24, 36.82], [1.28, 5.49, 35.47], [-2.52, 8.25, 35.56], [-2.08, 2.68, 35.5], [0.77, 2.87, 35.39], [-1.16, 6.17, 34.43], [-4.91, 4.84, 34.45], [-6.36, 6.84, 33.27], [-2.52, 4.12, 33.27], [-4.01, 8.18, 33.28], [2.8, 5.49, 33.27], [-0.12, 3.46, 32.18], [-0.11, 7.52, 32.13], [-2.52, 8.19, 31.06], [1.31, 5.45, 31.03], [-5.87, 5.4, 31.09], [-3.05, 5.55, 31.08], [-4.86, 8.87, 29.87], [-1.06, 1.97, 29.79], [-2.63, 4.16, 28.86], [-6.23, 6.77, 28.85], [-0.31, 5.43, 28.89], [-1.13, 8.19, 28.77], [-3.94, 6.14, 27.58], [-3.65, 10.12, 27.6], [1.48, 5.27, 27.07], [-2.47, 8.06, 26.55], [-2.1, 2.45, 26.88], [0.76, 2.79, 26.77]], "relaxed_positions_A": [[-1.92, 8.14, 7.25], [-3.83, 9.43, 7.07], [-3.83, 6.85, 7.07], [-3.84, 5.43, 8.93], [-1.92, 6.78, 9.03], [-5.75, 4.08, 9.03], [-1.92, 8.14, 10.95], [-3.84, 9.5, 10.91], [-3.84, 6.78, 10.91], [-3.84, 5.43, 12.84], [-1.92, 6.78, 12.84], [-5.76, 4.07, 12.84], [-1.92, 8.14, 14.76], [-3.84, 9.5, 14.76], [-3.84, 6.78, 14.76], [-3.84, 5.43, 16.68], [-1.92, 6.78, 16.68], [-5.76, 4.07, 16.68], [-1.92, 8.14, 18.6], [-3.84, 9.5, 18.6], [-3.84, 6.78, 18.6], [-3.84, 5.43, 20.5], [-1.92, 6.79, 20.52], [-5.74, 4.07, 20.52], [-1.92, 8.14, 22.51], [-3.79, 9.48, 22.39], [-3.79, 6.77, 22.45], [-3.85, 5.41, 24.28], [-1.92, 6.78, 24.54], [-1.93, 9.48, 24.47], [-5.75, 8.14, 7.25], [0.0, 4.0, 7.07], [0.0, 1.43, 7.07], [-7.67, 5.43, 8.93], [-5.75, 6.78, 9.03], [1.92, 4.08, 9.03], [-5.76, 8.14, 10.95], [0.0, 4.07, 10.91], [0.0, 1.35, 10.91], [0.0, 0.0, 12.84], [-5.76, 6.78, 12.84], [1.92, 4.07, 12.84], [-5.76, 8.14, 14.76], [0.0, 4.07, 14.76], [0.0, 1.36, 14.76], [-7.67, 5.43, 16.68], [-5.76, 6.78, 16.68], [1.92, 4.07, 16.68], [1.92, 2.71, 18.6], [0.0, 4.07, 18.6], [0.0, 1.36, 18.6], [-7.67, 5.42, 20.49], [-5.74, 6.78, 20.52], [1.93, 4.07, 20.52], [-5.75, 8.13, 22.46], [-0.01, 4.07, 22.4], [0.0, 1.37, 22.37], [-0.0, 0.0, 24.19], [-5.76, 6.69, 24.26], [1.94, 4.15, 24.21], [-1.92, 2.71, 7.25], [-3.83, 4.0, 7.07], [0.0, 6.85, 7.07], [0.0, 5.43, 8.93], [1.92, 6.78, 9.03], [-1.92, 4.08, 9.03], [-1.92, 2.71, 10.95], [-3.84, 4.07, 10.91], [0.0, 6.78, 10.91], [0.0, 5.43, 12.84], [1.92, 6.78, 12.84], [-1.92, 4.07, 12.84], [-1.92, 2.71, 14.76], [-3.84, 4.07, 14.76], [0.0, 6.78, 14.76], [0.0, 5.43, 16.68], [1.92, 6.78, 16.68], [-1.92, 4.07, 16.68], [-1.92, 2.71, 18.6], [-3.84, 4.07, 18.6], [0.0, 6.78, 18.6], [-0.0, 5.43, 20.5], [1.9, 6.79, 20.52], [-1.93, 4.07, 20.51], [-1.92, 2.73, 22.46], [-3.87, 4.07, 22.44], [-0.04, 6.79, 22.43], [0.01, 5.43, 24.23], [1.94, 6.76, 24.26], [-1.91, 4.16, 24.31], [1.86, 3.81, 39.06], [-0.91, 2.57, 38.86], [-2.51, 4.21, 37.62], [-6.5, 6.98, 37.66], [-0.22, 5.57, 37.79], [-1.08, 8.57, 37.81], [-4.08, 6.26, 36.81], [-4.06, 10.23, 36.87], [1.22, 5.47, 35.52], [-2.58, 8.23, 35.6], [-2.14, 2.66, 35.55], [0.72, 2.85, 35.44], [-1.21, 6.16, 34.48], [-4.97, 4.82, 34.5], [-6.41, 6.82, 33.32], [-2.58, 4.1, 33.32], [-4.06, 8.16, 33.33], [2.75, 5.47, 33.32], [-0.17, 3.45, 32.23], [-0.17, 7.51, 32.18], [-2.57, 8.19, 31.1], [1.26, 5.45, 31.07], [-5.89, 5.4, 31.12], [-3.06, 5.54, 31.11], [-4.91, 8.89, 29.89], [-1.11, 1.96, 29.87], [-2.64, 4.15, 28.87], [-6.3, 6.79, 28.89], [-0.33, 5.46, 28.9], [-1.16, 8.2, 28.84], [-4.01, 6.12, 27.6], [-3.66, 10.15, 27.6], [1.47, 5.28, 27.09], [-2.48, 8.05, 26.6], [-2.13, 2.46, 26.87], [0.71, 2.83, 26.81]], "largest_force_eV_per_A": 0.028}, "run_times": ["structure search with the learned potential PET-MAD and D3 (126 atoms): 248 s on 16 vCPUs (Intel Xeon).", "r²SCAN+rVV10 potentials and edges of a bulk crystal in our DFT code (3 atoms): 9 s on 16 vCPUs (Intel Xeon).", "HSE06 band edges of a bulk crystal in our DFT code (3 atoms): 5 s on 16 vCPUs (Intel Xeon).", "r²SCAN+rVV10 relaxation of a slab in our DFT code, 7 runs (36 to 126 atoms): 39 to 563 s each on 16 vCPUs (AMD EPYC, Intel Xeon).", "r²SCAN+rVV10 single point of a slab in our DFT code, 7 runs (36 to 126 atoms): 39 to 405 s each on 16 vCPUs (AMD EPYC)."]}